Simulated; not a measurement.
{"material": "Fm-3m NdN(100) on Cmcm Sr₃Sn₂O₇(100)", "family": "junctions of semiconductors and insulators", "design": {"substrate": "Sr3Sn2O7", "film": "NdN", "fit": 1}, "method": "One abrupt interface between two stoichiometric slabs in vacuum, at 0 K, with the film strained to the substrate. Indices are on the axes of each space group's standard setting. Each crystal was relaxed beforehand in r²SCAN+rVV10 in VASP. The learned potential PET-MAD ranked its faces and endings, and with D3 chose the arrangement, and but for magnetic metals and some other magnets set the film's thinning and inner displacements and each slab's far face, which DFT holds as they are. r²SCAN+rVV10 in our DFT code (PAW, 480 eV, dipole correction) relaxed up to 6 Å on each side of the interface, and the same atoms of each slab alone, for up to three pairs of endings. The values are those of the pair with the highest work of separation less the cost of its two cuts, which is the potential's less what the bare slabs gain in DFT. Band edges are those of the unstrained bulk crystals in HSE06, plus any spin–orbit shift from r²SCAN in VASP, lined up by the atoms' potentials in each slab's middle, and followed to the interface along any field there.", "check_against_measurements": {"summary": "The valence offsets were compared with published measurements on 103 pairs, whatever face was measured, and the conduction offsets on 40, many of them derived from measured gaps. They were 0.91 and 0.93 eV off (root mean square). Half of the valence offsets were within 0.38 eV, but 19 missed by over 1 eV, and the worst by 3.9 eV. Sorted afterwards, those with a face that is said to be made neutral by a partly filled plane, or with a warning of a field, did no better than predicting no change, and those with a gap of over 6 eV were about 1.2 eV off. The work and the dipole are unchecked. About a fifth of the library was added after this comparison: most of its magnets, ordered alloys and semimetals, every crystal of over 24 atoms, and those with Pr, Nd or a noble gas.", "properties": {"valence offset": {"bar": "missed, with a mean error in a change of 0.92 eV, against a bar of 0.35 and 1.76 for predicting no change", "least_change_taken_as_resolved": "0.95 eV"}, "conduction offset": {"bar": "missed, with a mean error in a change of 0.70 eV, against a bar of 0.35 and 1.42 for predicting no change", "least_change_taken_as_resolved": "0.95 eV"}}}, "known_limit": "Our DFT code often warns that a k-mesh, which is shifted off Γ, lacks the crystal's symmetry. For 107 bulk crystals with that warning, the HSE06 gaps were within 0.1 eV of VASP's. Its effect on the slabs is untested.", "warnings": ["The 4f electrons of Nd are held in the core, as for a trivalent atom, by pslibrary's PAW files with an added f projector that was set by agreement with VASP.", "In real NdN, 4f levels can lie inside this gap, which may then be narrower, and neither code has them.", "Nothing tests how far the two crystals would react in time, or whether this interface could be grown. Other faces, endings or oxygen contents can give very different values."], "substrate": {"formula": "Sr3Sn2O7", "space_group": "Cmcm", "lattice_lengths_A": [20.533, 5.791, 5.709], "face": "(100)", "cells_in_the_ending": 1, "outer_planes_before_relaxing": "Sr₂O₂, Sn₂O₂ at 1.9 Å, O₂ at 2.3 Å", "on_the_relaxed_bare_face": "each element's outermost atom lies at a depth of 0.0 Å for O, 0.2 Å for Sr and 2.0 Å for Sn", "hse06_gap_eV": 4.13, "r2scan_rvv10_gap_without_spin_orbit_coupling_eV": 3.16, "spin_orbit_coupling_included": true, "bare_ionisation_energy_eV": 5.35, "bare_electron_affinity_eV": 1.22}, "film": {"formula": "NdN", "space_group": "Fm-3m", "lattice_lengths_A": [5.144, 5.144, 5.144], "face": "(100)", "cells_in_the_ending": 1, "outer_planes_before_relaxing": "NdN, NdN at 2.6 Å", "on_the_relaxed_bare_face": "each element's outermost atom lies at a depth of 0.0 Å for Nd and 0.1 Å for N", "note": "The lattice lengths are the unstrained crystal's, and the bare levels the strained film's.", "hse06_gap_eV": 0.5, "r2scan_rvv10_gap_without_spin_orbit_coupling_eV": 0.09, "spin_orbit_coupling_included": true, "bare_ionisation_energy_eV": 3.58, "bare_electron_affinity_eV": 3.09}, "fit": "5 cells of NdN(100) on 2 of Sr₃Sn₂O₇(100), with [031] along [01-1], in 66.1 Å² and 186 atoms; the film is strained by +0.7% and −0.7% in the plane and +0.3% along its normal", "values": {"valence_offset_eV": 2.67, "conduction_offset_eV": -0.96, "work_of_separation_J_per_m2": 0.7, "shortest_distance_across_A": 2.53, "interface_dipole_eV": 0.9, "alignment": "straddling (type I), with the lower conduction edge in NdN and the higher valence edge in NdN"}, "standard_errors": {}, "definitions": {"valence_offset_eV": "The film's valence edge less the substrate's.", "conduction_offset_eV": "The film's conduction edge less the substrate's.", "work_of_separation_J_per_m2": "The energy to part the interface into two relaxed slabs, with the film still strained.", "shortest_distance_across_A": "The shortest distance between an atom of the substrate and one of the film.", "interface_dipole_eV": "How far joining raises the film's levels against the substrate's, from where a common vacuum level puts them."}, "search": ["the learned potential PET-MAD, with D3's dispersion, relaxed 32 placings, and has a work of separation of 0.90 J/m² for this one", "Sr₃Sn₂O₇ ends, before relaxing and in one cell of its face, in Sr₂O₂, Sn₂O₂ at 1.9 Å, O₂ at 2.3 Å", "NdN ends, before relaxing and in one cell of its face, in NdN, NdN at 2.6 Å", "the potential has no spin, and was given La in place of Nd"], "other_endings": [], "bonding": "shortest distance across 2.53 Å (Nd–O, the film's atom first); contacts within 1.17 times their covalent radii and 0.7 Å of both atoms' shortest: Nd–O 4.5 per nm² at 2.53–2.81 Å, N–Sr 4.5 per nm² at 2.82–3.00 Å, Nd–Sr 3.0 per nm² at 3.19–3.27 Å", "structure": {"cell_A": [[5.709, 5.791, 0.0], [-5.709, 5.791, 0.0], [0.0, 0.0, 56.0]], "symbols": "O O Sr Sr O O Sn Sn O O Sr Sr O O O O Sn Sn O O Sr Sr O O O O Sr Sr O O Sn Sn O O Sr Sr O O O O Sn Sn O O Sr Sr O O O O Sr Sr O O Sn Sn O O Sr Sr O O O O Sn Sn O O Sr Sr O O O O Sr Sr O O Sn Sn O O Sr Sr O O O O Sn Sn O O Sr Sr O O Nd N Nd N Nd N Nd N Nd N Nd N Nd N Nd N Nd N Nd N Nd N Nd N Nd N Nd N Nd N Nd N Nd N Nd N Nd N Nd N Nd N Nd N Nd N Nd N Nd N Nd N Nd N Nd N Nd N Nd N Nd N Nd N Nd N Nd N Nd N Nd N Nd N Nd N Nd N Nd N Nd N Nd N Nd N Nd N Nd N", "substrate_atoms": 96, "positions_from_the_learned_potential_A": [[1.44, 1.78, 7.12], [-1.44, 9.8, 7.12], [1.43, 4.23, 7.34], [-1.44, 7.35, 7.34], [-2.86, 5.78, 8.88], [5.7, 5.8, 8.87], [-4.28, 7.23, 9.12], [4.28, 4.35, 9.12], [-2.85, 8.68, 9.44], [0.01, 2.9, 9.43], [-1.43, 7.26, 11.15], [1.43, 4.32, 11.15], [4.28, 4.74, 11.14], [-4.29, 6.84, 11.14], [2.85, 2.9, 12.86], [0.0, 2.9, 12.86], [4.28, 4.35, 13.16], [-4.28, 7.23, 13.16], [-2.85, 5.79, 13.4], [-0.0, 0.0, 13.4], [-1.43, 7.3, 14.97], [1.43, 4.28, 14.97], [-1.43, 9.82, 15.18], [1.43, 1.76, 15.18], [1.43, 4.65, 17.35], [-1.43, 6.93, 17.35], [-4.28, 7.18, 17.57], [4.28, 4.41, 17.57], [2.85, 2.9, 19.14], [0.0, 2.9, 19.14], [1.43, 4.34, 19.38], [-1.43, 7.24, 19.38], [-2.85, 5.79, 19.68], [-0.0, 0.0, 19.68], [-1.41, 10.09, 21.34], [-4.19, 7.21, 21.38], [-1.44, 7.55, 21.44], [1.43, 3.94, 21.41], [3.06, 5.62, 23.19], [0.26, 5.95, 23.12], [-1.42, 7.16, 23.49], [1.47, 4.3, 23.43], [-3.08, 8.37, 23.6], [-0.23, 3.16, 23.71], [4.4, 4.69, 25.21], [1.13, 1.64, 25.2], [-1.15, 6.59, 25.48], [1.79, 4.47, 25.49], [1.44, 7.57, 7.12], [-1.44, 4.01, 7.12], [1.43, 10.02, 7.34], [-1.44, 1.55, 7.34], [2.85, 5.78, 8.88], [-0.01, 5.8, 8.87], [1.43, 7.23, 9.12], [-1.43, 4.35, 9.12], [2.86, 8.68, 9.44], [0.01, 8.69, 9.43], [-1.43, 1.47, 11.15], [1.43, 10.12, 11.15], [-1.43, 4.74, 11.14], [1.42, 6.84, 11.14], [-2.85, 2.9, 12.86], [-0.0, 8.69, 12.86], [-1.43, 4.35, 13.16], [1.43, 7.23, 13.16], [2.85, 5.79, 13.4], [0.0, 5.79, 13.4], [-1.43, 1.51, 14.97], [1.43, 10.07, 14.97], [-1.43, 4.03, 15.18], [1.43, 7.55, 15.18], [-4.28, 4.65, 17.35], [4.28, 6.93, 17.35], [1.43, 7.18, 17.57], [-1.43, 4.41, 17.57], [-2.85, 2.9, 19.14], [0.0, 8.69, 19.14], [1.43, 10.13, 19.38], [-1.43, 1.45, 19.38], [2.85, 5.79, 19.68], [-0.0, 5.79, 19.68], [-1.33, 4.4, 21.37], [1.44, 7.26, 21.33], [-1.5, 1.89, 21.4], [1.27, 9.8, 21.42], [-2.7, 5.54, 23.18], [0.11, 0.27, 23.25], [-1.51, 1.54, 23.37], [1.31, 10.15, 23.42], [2.54, 8.5, 23.63], [-0.27, 8.86, 23.7], [-1.94, 4.25, 25.26], [1.36, 6.93, 25.21], [4.17, 7.21, 25.47], [-4.43, 4.74, 25.46], [-4.16, 6.55, 48.88], [-3.02, 4.23, 48.76], [-3.02, 4.23, 46.28], [-4.16, 6.55, 46.38], [-4.16, 6.55, 43.62], [-3.02, 4.23, 43.62], [-3.02, 4.23, 41.04], [-4.16, 6.55, 41.04], [-4.16, 6.55, 38.46], [-3.02, 4.23, 38.46], [-3.02, 4.23, 35.88], [-4.16, 6.55, 35.88], [-4.16, 6.55, 33.31], [-3.02, 4.23, 33.31], [-2.96, 4.19, 30.65], [-4.16, 6.52, 30.63], [-4.11, 6.44, 28.23], [-2.81, 4.17, 28.16], [-0.74, 5.39, 48.88], [0.4, 3.07, 48.76], [0.41, 3.07, 46.28], [-0.74, 5.39, 46.38], [-0.74, 5.39, 43.62], [0.4, 3.07, 43.62], [0.4, 3.07, 41.04], [-0.74, 5.39, 41.04], [-0.74, 5.39, 38.46], [0.4, 3.07, 38.46], [0.4, 3.07, 35.88], [-0.74, 5.39, 35.88], [-0.74, 5.39, 33.31], [0.4, 3.07, 33.31], [0.38, 3.08, 30.62], [-0.73, 5.45, 30.59], [-0.77, 5.64, 27.97], [0.48, 2.8, 28.14], [0.41, 8.87, 48.88], [1.55, 6.55, 48.76], [1.55, 6.55, 46.28], [0.4, 8.87, 46.38], [0.4, 8.86, 43.62], [1.55, 6.55, 43.62], [1.55, 6.55, 41.04], [0.4, 8.86, 41.04], [0.4, 8.86, 38.46], [1.55, 6.55, 38.46], [1.55, 6.55, 35.88], [0.4, 8.86, 35.88], [0.4, 8.86, 33.31], [1.55, 6.55, 33.31], [1.55, 6.55, 30.61], [0.43, 8.91, 30.56], [0.44, 8.97, 28.03], [1.48, 6.66, 28.08], [-1.88, 1.92, 48.88], [4.97, 5.39, 48.76], [4.97, 5.39, 46.28], [-1.88, 1.92, 46.38], [-1.88, 1.91, 43.62], [4.97, 5.39, 43.62], [4.97, 5.39, 41.04], [-1.88, 1.91, 41.04], [-1.88, 1.91, 38.46], [4.97, 5.39, 38.46], [4.97, 5.39, 35.88], [-1.88, 1.91, 35.88], [-1.88, 1.91, 33.31], [4.97, 5.39, 33.31], [4.92, 5.37, 30.65], [-1.86, 1.89, 30.67], [-1.8, 1.83, 27.92], [4.85, 5.25, 28.15], [2.69, 4.23, 48.88], [-1.88, 7.7, 48.76], [-1.88, 7.71, 46.28], [2.69, 4.24, 46.38], [2.69, 4.23, 43.62], [-1.88, 7.7, 43.62], [-1.88, 7.7, 41.04], [2.69, 4.23, 41.04], [2.69, 4.23, 38.46], [-1.88, 7.7, 38.46], [-1.88, 7.7, 35.88], [2.69, 4.23, 35.88], [2.69, 4.23, 33.31], [-1.88, 7.7, 33.31], [-1.87, 7.75, 30.68], [2.62, 4.25, 30.66], [2.52, 4.17, 27.95], [-1.96, 7.77, 28.28]], "relaxed_positions_A": [[1.44, 1.78, 7.12], [-1.44, 9.8, 7.12], [1.43, 4.23, 7.34], [-1.44, 7.35, 7.34], [-2.86, 5.78, 8.88], [5.7, 5.8, 8.87], [-4.28, 7.23, 9.12], [4.28, 4.35, 9.12], [-2.85, 8.68, 9.44], [0.01, 2.9, 9.43], [-1.43, 7.26, 11.15], [1.43, 4.32, 11.15], [4.28, 4.74, 11.14], [-4.29, 6.84, 11.14], [2.85, 2.9, 12.86], [0.0, 2.9, 12.86], [4.28, 4.35, 13.16], [-4.28, 7.23, 13.16], [-2.85, 5.79, 13.4], [0.0, 0.0, 13.4], [-1.43, 7.3, 14.97], [1.43, 4.28, 14.97], [-1.43, 9.82, 15.18], [1.43, 1.76, 15.18], [1.43, 4.65, 17.35], [-1.43, 6.93, 17.35], [-4.28, 7.18, 17.57], [4.28, 4.41, 17.57], [2.85, 2.9, 19.14], [0.0, 2.9, 19.14], [1.43, 4.34, 19.38], [-1.43, 7.24, 19.38], [-2.85, 5.79, 19.68], [0.0, 0.0, 19.68], [-1.41, 10.09, 21.38], [-4.18, 7.2, 21.41], [-1.43, 7.55, 21.42], [1.43, 3.94, 21.4], [3.05, 5.63, 23.18], [0.25, 5.95, 23.1], [-1.42, 7.16, 23.49], [1.47, 4.31, 23.43], [-3.12, 8.34, 23.55], [-0.25, 3.17, 23.68], [4.42, 4.7, 25.27], [1.12, 1.7, 25.25], [-1.16, 6.58, 25.44], [1.81, 4.45, 25.47], [1.44, 7.57, 7.12], [-1.44, 4.01, 7.12], [1.43, 10.02, 7.34], [-1.44, 1.55, 7.34], [2.85, 5.78, 8.88], [-0.01, 5.8, 8.87], [1.43, 7.23, 9.12], [-1.43, 4.35, 9.12], [2.86, 8.68, 9.44], [0.01, 8.69, 9.43], [-1.43, 1.47, 11.15], [1.43, 10.12, 11.15], [-1.43, 4.74, 11.14], [1.42, 6.84, 11.14], [-2.85, 2.9, 12.86], [0.0, 8.69, 12.86], [-1.43, 4.35, 13.16], [1.43, 7.23, 13.16], [2.85, 5.79, 13.4], [0.0, 5.79, 13.4], [-1.43, 1.51, 14.97], [1.43, 10.07, 14.97], [-1.43, 4.03, 15.18], [1.43, 7.55, 15.18], [-4.28, 4.65, 17.35], [4.28, 6.93, 17.35], [1.43, 7.18, 17.57], [-1.43, 4.41, 17.57], [-2.85, 2.9, 19.14], [0.0, 8.69, 19.14], [1.43, 10.13, 19.38], [-1.43, 1.45, 19.38], [2.85, 5.79, 19.68], [0.0, 5.79, 19.68], [-1.31, 4.41, 21.4], [1.45, 7.26, 21.37], [-1.51, 1.89, 21.39], [1.27, 9.79, 21.4], [-2.7, 5.54, 23.13], [0.1, 0.27, 23.21], [-1.52, 1.54, 23.38], [1.31, 10.16, 23.4], [2.52, 8.5, 23.62], [-0.3, 8.89, 23.66], [-1.96, 4.25, 25.29], [1.36, 6.91, 25.26], [4.15, 7.21, 25.47], [-4.43, 4.78, 25.41], [-4.19, 6.52, 48.74], [-3.05, 4.2, 48.62], [-3.05, 4.2, 46.15], [-4.19, 6.52, 46.25], [-4.19, 6.52, 43.49], [-3.05, 4.2, 43.49], [-3.05, 4.2, 40.91], [-4.19, 6.52, 40.91], [-4.19, 6.52, 38.33], [-3.05, 4.2, 38.33], [-3.05, 4.2, 35.75], [-4.19, 6.52, 35.75], [-4.19, 6.52, 33.17], [-3.05, 4.2, 33.17], [-3.0, 4.16, 30.59], [-4.19, 6.48, 30.57], [-4.16, 6.43, 28.23], [-2.88, 4.15, 28.14], [-0.76, 5.36, 48.74], [0.38, 3.04, 48.62], [0.38, 3.04, 46.15], [-0.77, 5.37, 46.25], [-0.76, 5.36, 43.49], [0.38, 3.04, 43.49], [0.38, 3.04, 40.91], [-0.76, 5.36, 40.91], [-0.76, 5.36, 38.33], [0.38, 3.04, 38.33], [0.38, 3.04, 35.75], [-0.76, 5.36, 35.75], [-0.76, 5.36, 33.17], [0.38, 3.04, 33.17], [0.35, 3.05, 30.57], [-0.75, 5.4, 30.54], [-0.8, 5.58, 28.04], [0.44, 2.82, 28.11], [0.38, 8.84, 48.74], [1.52, 6.52, 48.62], [1.52, 6.52, 46.15], [0.38, 8.84, 46.25], [0.38, 8.83, 43.49], [1.52, 6.52, 43.49], [1.52, 6.52, 40.91], [0.38, 8.83, 40.91], [0.38, 8.83, 38.33], [1.52, 6.52, 38.33], [1.52, 6.52, 35.75], [0.38, 8.83, 35.75], [0.38, 8.83, 33.17], [1.52, 6.52, 33.17], [1.54, 6.51, 30.56], [0.39, 8.86, 30.53], [0.4, 8.91, 28.13], [1.47, 6.61, 28.07], [-1.9, 1.89, 48.74], [4.94, 5.36, 48.62], [4.95, 5.36, 46.15], [-1.91, 1.89, 46.25], [-1.91, 1.89, 43.49], [4.94, 5.36, 43.49], [4.94, 5.36, 40.91], [-1.91, 1.89, 40.91], [-1.91, 1.89, 38.33], [4.94, 5.36, 38.33], [4.94, 5.36, 35.75], [-1.91, 1.89, 35.75], [-1.91, 1.89, 33.17], [4.94, 5.36, 33.17], [4.9, 5.36, 30.59], [-1.89, 1.86, 30.61], [-1.83, 1.83, 27.95], [4.87, 5.26, 28.12], [2.66, 4.2, 48.74], [-1.91, 7.68, 48.62], [-1.9, 7.68, 46.15], [2.66, 4.21, 46.25], [2.66, 4.2, 43.49], [-1.91, 7.68, 43.49], [-1.91, 7.68, 40.91], [2.66, 4.2, 40.91], [2.66, 4.2, 38.33], [-1.91, 7.68, 38.33], [-1.91, 7.68, 35.75], [2.66, 4.2, 35.75], [2.66, 4.2, 33.17], [-1.91, 7.68, 33.17], [-1.91, 7.71, 30.63], [2.61, 4.22, 30.58], [2.52, 4.13, 28.01], [-1.97, 7.72, 28.25]], "largest_force_eV_per_A": 0.02}, "run_times": ["structure search with the learned potential PET-MAD and D3 (186 atoms): 388 s on 16 vCPUs (AMD EPYC).", "r²SCAN+rVV10 potentials and edges of a bulk crystal in our DFT code, 2 runs (2 to 24 atoms): 6 to 11 s each on 16 vCPUs (AMD EPYC, Intel Xeon).", "HSE06 band edges of a bulk crystal in our DFT code (24 atoms): 8 s on 60 vCPUs (AMD EPYC).", "HSE06 band edges of a bulk crystal in our DFT code (2 atoms): 11 s on 16 vCPUs (Intel Xeon).", "r²SCAN+rVV10 relaxation of a slab in our DFT code, 3 runs (90 to 186 atoms): 31 to 584 s each on 16 vCPUs (AMD EPYC).", "r²SCAN+rVV10 single point of a slab in our DFT code (186 atoms): 326 s on 60 vCPUs (Intel Xeon).", "r²SCAN+rVV10 single point of a slab in our DFT code, 2 runs (90 to 96 atoms): 31 to 80 s each on 16 vCPUs (AMD EPYC)."]}